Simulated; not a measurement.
{"title": "Diffusion of V through NbB₂, as an interstitial", "series": ["Guests in NbB₂, between the sites", "V in conducting borides, oxides and phosphides, between the sites"], "method": "Plane-wave PAW DFT in our DFT code, in a neutral periodic cell of the ideal crystal, of fixed size, at 0 K, with no zero-point energy or spin–orbit coupling. The learned potential PET-OMat-S 1.0 proposed starting structures, and gives none of the values. r²SCAN relaxed them with quicker settings: a 2×2×2 k-mesh, a smearing of 0.2 eV, coarser grids, larger cores for a host's late metals, and plane waves that fade out around 390 eV. r²SCAN's energies are single points at those structures, on a 6×6×5 mesh (interpolated from a coarser one) with that cutoff at 390 eV and a search for lower electronic and magnetic states, and are extrapolated from a smearing of 0.1 eV to none. PBEsol, RPBE and optB86b-vdW gave single points on the coarse mesh, with spin only where r²SCAN has moments and with those structures stretched to each one's own lattice, and take r²SCAN's correction for the mesh.", "search": "The potential found 20 forms and tried 75 paths between them. r²SCAN then made 30 relaxations, screened the saddles that could matter by single points, and made 20 climbing-image elastic bands, from bent starts. No saddle's vibrations were calculated. The search lets the guest push out a host atom that stays near, but adds no other defect to the ideal crystal. This is diffusion through the perfect lattice, while in a real film grain boundaries are often much faster.", "definitions": "The migration barrier is the highest saddle of the lowest path found on which the guest can travel without end, over the defect's lowest form. The highest saddle over the guest's own element is the solution energy plus the barrier. The guest comes from body-centred cubic V. A relaxation volume is by how much the defect would swell the crystal at a fixed shape (which the bulk modulus also assumes), and directions are on the conventional cell's three axes.", "known_errors": "Interstitials' barriers in compounds haven't been checked against measurements. In tests, a final mesh 1.6 times as dense moved 9 barriers by 0.01 eV on average (0.4% of their size, and 0.03 eV at most), and 21 vacancies' formation energies by 0.03 eV on average (1.4% of their size, and 0.13 eV at most). Cells of twice the size moved 14 barriers by 0.09 eV on average (3.0% of their size, and 0.39 eV at most), and 12 vacancies' formation energies by 0.07 eV on average (2.3% of their size, and 0.29 eV at most). VASP in our DFT code's place moved 7 barriers by 0.01 eV on average (0.3% of their size, and 0.02 eV at most), and 4 vacancies' formation energies by 0.01 eV on average (0.3% of their size, and 0.02 eV at most). The search can miss a lower path or form. Of 53 routes that a test searched again, twice as hard and with other potentials, 4 ended with a saddle or a resting form over 0.1 eV lower, and 2 with one that much higher, by up to 23% of the barrier. ", "host": {"name": "NbB₂", "structure": "AlB₂ type", "space_group": "P6/mmm (191)", "r²SCAN lattice constants, Å": [3.102, 3.102, 3.324], "r²SCAN bulk modulus, GPa": 297, "supercell": "192 sites, at least 12.41 Å from their images", "formation energy, eV per atom": {"r²SCAN": -0.75, "PBEsol": -0.79, "RPBE": -0.71, "optB86b-vdW": -0.74}, "r²SCAN mean Bader charges, e": {"Nb": 1.42, "B": -0.71}}, "values": {"migration barrier, eV": {"r²SCAN": 1.34, "PBEsol": 1.21, "RPBE": 1.4, "optB86b-vdW": 1.23}, "solution energy, eV": {"r²SCAN": 7.96, "PBEsol": 8.14, "RPBE": 7.77, "optB86b-vdW": 7.83}, "highest saddle over the guest's own element, eV": {"r²SCAN": 9.3, "PBEsol": 9.36, "RPBE": 9.17, "optB86b-vdW": 9.06}, "directions": "That barrier is for travel within the (0 0 1) plane or any equivalent.", "migration barrier in all three dimensions, eV": {"r²SCAN": 2.0, "PBEsol": 1.99, "RPBE": 1.93, "optB86b-vdW": 1.97}, "with the guest never resting on a host atom's site": {"lowest such form over the lowest of all, eV": {"r²SCAN": 0.99, "PBEsol": 0.86, "RPBE": 1.01, "optB86b-vdW": 0.9}, "migration barrier from that form, eV": {"r²SCAN": 0.35, "PBEsol": 0.36, "RPBE": 0.4, "optB86b-vdW": 0.33}}, "agreement": "r²SCAN, PBEsol, RPBE and optB86b-vdW put the migration barrier from 1.21 to 1.40 eV, a spread of 14% of r²SCAN's value."}, "rates": {"about": "Each is log₁₀ of a rate in s⁻¹, as ν exp(−E/kT) with that functional's energy. ν is 5.6 THz, the frequency in a sine-shaped well of the limiting hop's r²SCAN height, length and mass. That leaves out the entropy and the number of equivalent hops, which can add two or more decades, and an error of 0.1 eV is 0.75 decades at 400 °C.", "one interstitial's passages over the highest saddle": {"100 °C": {"r²SCAN": -5.4, "PBEsol": -3.7, "RPBE": -6.2, "optB86b-vdW": -3.9}, "400 °C": {"r²SCAN": 2.7, "PBEsol": 3.7, "RPBE": 2.2, "optB86b-vdW": 3.5}, "800 °C": {"r²SCAN": 6.4, "PBEsol": 7.0, "RPBE": 6.2, "optB86b-vdW": 7.0}}}, "the lowest form, in r²SCAN": {"form": "The guest is on a site of B, 0.13 Å from its centre. Empty or shared site: B (1.7 Å from the guest). An atom of B (2.0 Å from the guest) lies off the sites, 1.56 Å from an atom of B. An atom of B (2.0 Å from the guest) lies off the sites, 1.56 Å from an atom of B.", "guest's nearest atoms' distances, Å": {"B": [1.97, 1.97, 2.01, 2.01]}, "guest's Bader charge, e": 0.64, "guest's Bader volume, Å³": 8.8, "guest's moment, μB": 0.0, "relaxation volume, Å³": 21.4, "atoms around the guest (x y z from it, Å)": "B 0.00 -1.81 0.78; B 0.00 -1.81 -0.78; B -1.67 1.11 0.00; B 1.67 1.11 0.00; Nb -1.64 -0.75 -1.87; Nb -1.64 -0.75 1.87; Nb 0.00 1.95 1.71; Nb 0.00 1.95 -1.71; Nb 1.64 -0.75 -1.87; Nb 1.64 -0.75 1.87; B -1.44 -2.53 0.00; B 1.45 -2.53 0.00; B -3.12 0.13 0.00; B 3.12 0.13 0.00; B -1.58 2.86 0.00; B 1.58 2.86 0.00; B 0.00 0.14 -3.37; B 0.00 0.14 3.37; B -3.05 -1.65 0.00; B 3.05 -1.65 0.00"}, "the highest saddle, in r²SCAN": {"on a hop in which": "the guest moves 0.69 Å", "guest's nearest atoms' distances, Å": {"B": [2.0, 2.01, 2.32, 2.33, 2.33, 2.33], "Nb": [2.08, 2.29, 2.29]}, "guest's Bader charge, e": 0.57, "guest's Bader volume, Å³": 8.3, "guest's moment, μB": 0.0, "relaxation volume, Å³": 19.7, "atoms around the guest (x y z from it, Å)": "B 0.00 -0.33 1.98; B 0.00 -0.33 -1.98; Nb -0.01 2.08 0.00; Nb 1.83 -1.38 0.00; Nb -1.83 -1.38 0.00; B 1.51 0.59 1.67; B 1.51 0.59 -1.67; B -1.51 0.59 1.67; B -1.51 0.59 -1.67; B 0.00 -2.07 1.67; B 0.00 -2.07 -1.68; B 1.55 2.43 1.72; B 1.55 2.43 -1.72; B -1.55 2.43 1.72; B -1.55 2.43 -1.72; Nb 3.06 1.51 0.00; Nb -3.07 1.51 0.00"}, "path": {"about": "Energies here are r²SCAN's with the quicker settings, over form A, which is the lowest with the final ones. These hops can be repeated without end, and each round advances the guest by 1.55 Å along [0 1 0] on average.", "forms": {"A": {"energy, eV": 0.0, "form": "The guest is on a site of B, 0.13 Å from its centre. Empty or shared site: B (1.7 Å from the guest). An atom of B (2.0 Å from the guest) lies off the sites, 1.56 Å from an atom of B. An atom of B (2.0 Å from the guest) lies off the sites, 1.56 Å from an atom of B."}, "B": {"energy, eV": 1.04, "form": "The guest lies off the sites, 1.16 Å from the nearest. Empty or shared site: Nb (1.2 Å from the guest). An atom of Nb lies off the sites, 1.97 Å from the guest."}, "C": {"energy, eV": 1.13, "form": "The guest lies off the sites, 1.66 Å from the nearest."}}, "hops": [{"from": "B", "to": "C", "in which": "the guest moves 0.69 Å"}, {"from": "C", "to": "B", "in which": "the guest moves 0.69 Å"}, {"from": "B", "to": "B", "in which": "the guest moves 0.73 Å", "top, eV": 1.19}]}, "notes_on_the_results": {"doubts": ["In r²SCAN this ideal crystal would gain by forming vacancies at any chemical potentials, so a real one probably differs from it, and nothing is given for an equilibrium."]}, "run_times": ["r²SCAN relaxation of the perfect supercell, in our DFT code (192 atoms): 84 s on 16 vCPUs (AMD EPYC).", "r²SCAN single points at the full cutoff, on the fine mesh with a search for lower electronic states, and on the coarse mesh, in our DFT code (192 atoms): 821 s on 16 vCPUs (AMD EPYC).", "single points in PBEsol, RPBE, optB86b-vdW, in our DFT code (192 atoms): 158 s on 8 vCPUs (AMD EPYC).", "relaxations of a reference crystal or molecule in each functional, in our DFT code, 8 runs (1 to 36 atoms): 5 to 49 s each on 8 vCPUs (AMD EPYC).", "a search for forms and paths with the learned potential PET-OMat-S 1.0, which only proposes structures (193 atoms): 2,584 s on 8 vCPUs (AMD EPYC).", "a stretch of the search for the lowest path, which is many r²SCAN relaxations and elastic bands, in our DFT code (193 atoms): 790 s on one H100.", "r²SCAN single points at the full cutoff, on the fine mesh with a search for lower electronic states, and on the coarse mesh, in our DFT code, 6 runs (193 atoms): 33 to 47 s each on one H100.", "single points in PBEsol, RPBE, optB86b-vdW, in our DFT code (193 atoms): 37 s on one H100."]}